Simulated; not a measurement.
{"reaction": "[Zr(CF3)4]2 → 2 Zr(CF3)4", "what": "Splitting the dimer of tetrakis(trifluoromethyl)zirconium, in the gas", "ligands": {"CF3": "trifluoromethyl"}, "about": "Each species is calculated as one uncharged molecule in vacuum, in its lowest form found, whatever its form in a real solid, liquid or vapour. Molecules are chosen to fill series, and some have never been made.", "series": ["Splitting the dimer of M(CF3)4, in the gas", "Splitting the dimer of ZrZ4, in the gas"], "method": {"program": "The DFT code, in Gaussian basis sets, with all electrons and scalar relativity (X2C).", "structures": "Shapes, conformers and spins were searched with the learned potential OrbMol-v2. The lowest few of each spin were then relaxed in PBE0-D3(BJ), which also gave the harmonic vibrations. That used x2c-TZVPPall on C and H, and the energies' basis on other atoms."}, "no_result": "No intact minimum of [Zr(CF3)4]2 was found: in PBE0-D3(BJ) it rearranged as it relaxed, with 2 C–F bonds broken. No intact minimum of Zr(CF3)4 was found: in PBE0-D3(BJ) it rearranged as it relaxed, with 1 C–F bond broken.", "run_times": ["search over shapes, conformers and spins, with the learned potential OrbMol-v2, 2 runs (17 to 34 atoms): 78 to 618 s each on 4 vCPUs (AMD EPYC).", "PBE0-D3(BJ) relaxations and vibrations, in the DFT code (34 atoms): 610 s on 32 vCPUs (Intel Xeon).", "PBE0-D3(BJ) relaxations and vibrations, in the DFT code (17 atoms): 453 s on 16 vCPUs (AMD EPYC)."]}